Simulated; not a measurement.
{"material": "amorphous Al₅₅Si₄₅ oxynitride with 33% N", "family": "silicate, aluminate and oxynitride glasses", "design": {"Al": 55, "Mg": 0, "Sr": 0, "La": 0, "Y": 0, "Sc": 0, "Ta": 0, "Ti": 0, "nitrogen": 33}, "nominal_atomic_percent": {"Al": 22.17, "Si": 18.14, "O": 39.99, "N": 19.7}, "method": "One small cell of this glass, which a learned potential quenched from the melt. r²SCAN in the DFT code relaxed the atoms without spin, in a cell whose volume the potential had set, and HSE06 was run on the result. A gap lies between a cell's highest filled and lowest empty levels at Γ, so tail and defect states count. The formation energy is from the elements' crystals and O₂ and N₂ molecules, with no correction. The quench is many orders of magnitude faster than any real melt's, and the glass has no hydrogen or pores, so a deposited film may be denser or lighter. This composition may crystallise, unmix or lose nitrogen when it is really melted.", "check_against_measurements": "None of these values has been checked against measurements.", "atoms_in_the_cell": {"Al": 18, "N": 16, "O": 33, "Si": 15}, "shows_crystalline_order": false, "formation_energy_ev_per_atom": -2.317, "r2scan_gap_ev": 2.776, "hse06_gap_ev": 3.693, "relaxation": {"converged": true, "steps": 6, "energy_change_ev": -0.098, "largest_force_left_ev_per_angstrom": 0.016}, "structure_from_the_learned_potential": {"cubic_cell_side_angstrom": 9.94, "positions_angstrom": {"Al": [[0.829, 1.767, 3.491], [4.535, 1.696, 8.853], [6.245, 1.455, 6.256], [8.744, 2.208, 5.754], [1.601, 8.892, 4.992], [2.423, 3.97, 7.996], [2.87, 1.502, 6.136], [1.311, 9.498, 8.119], [3.139, 6.167, 6.417], [6.981, 2.85, 9.355], [8.627, 8.986, 6.465], [9.346, 4.467, 3.021], [6.053, 7.738, 0.74], [0.335, 6.642, 4.678], [4.559, 5.495, 3.445], [9.787, 2.31, 8.811], [6.672, 9.564, 3.105], [1.631, 6.052, 2.383]], "N": [[3.331, 9.205, 4.117], [9.467, 8.944, 8.224], [4.999, 3.981, 2.36], [6.099, 4.577, 9.736], [3.561, 5.336, 8.039], [9.287, 2.701, 4.037], [1.062, 4.993, 3.826], [9.704, 9.537, 1.18], [6.568, 6.376, 1.943], [7.686, 3.893, 2.355], [7.537, 7.599, 6.945], [4.994, 7.224, 9.295], [6.023, 6.483, 4.567], [3.42, 2.295, 0.332], [7.531, 8.385, 9.789], [4.573, 7.865, 6.531]], "O": [[1.0, 3.939, 9.08], [5.975, 5.554, 7.243], [1.782, 0.119, 6.41], [4.545, 0.817, 5.939], [2.546, 8.324, 8.395], [1.697, 4.53, 6.434], [2.699, 9.83, 1.412], [6.966, 2.64, 5.06], [7.901, 0.643, 6.17], [1.928, 7.131, 5.508], [8.046, 8.354, 3.136], [9.774, 8.261, 5.354], [0.689, 7.516, 2.984], [0.246, 5.233, 1.348], [4.595, 9.896, 8.573], [0.583, 0.005, 3.73], [9.735, 2.456, 7.093], [2.141, 2.493, 4.745], [6.063, 9.311, 4.703], [6.059, 2.21, 7.863], [5.317, 8.98, 2.016], [3.594, 4.955, 4.926], [7.312, 1.158, 2.84], [8.689, 5.975, 3.937], [8.649, 3.643, 9.518], [4.41, 1.355, 2.725], [8.368, 1.269, 9.365], [3.203, 2.398, 7.594], [1.23, 2.112, 1.858], [3.314, 6.288, 2.469], [1.239, 1.062, 9.242], [5.857, 1.983, 0.509], [9.19, 6.193, 8.936]], "Si": [[8.715, 9.634, 9.797], [9.715, 8.883, 2.645], [8.323, 7.552, 8.498], [7.288, 6.714, 3.453], [6.139, 6.856, 6.279], [2.104, 1.316, 0.756], [9.721, 4.875, 9.725], [2.092, 4.199, 4.898], [5.118, 5.58, 8.691], [7.631, 2.594, 3.446], [3.86, 9.748, 2.561], [4.634, 2.518, 1.543], [4.176, 8.349, 8.307], [4.57, 9.153, 5.29], [6.354, 4.693, 1.516]]}}, "structure_relaxed_by_dft": {"cubic_cell_side_angstrom": 9.94, "positions_angstrom": {"Al": [[0.815, 1.764, 3.482], [4.542, 1.682, 8.865], [6.241, 1.453, 6.245], [8.737, 2.211, 5.755], [1.611, 8.88, 4.987], [2.432, 3.977, 7.996], [2.861, 1.5, 6.145], [1.313, 9.467, 8.134], [3.141, 6.151, 6.426], [6.979, 2.858, 9.354], [8.63, 8.995, 6.483], [9.345, 4.471, 3.035], [6.051, 7.732, 0.739], [0.34, 6.646, 4.661], [4.557, 5.512, 3.418], [9.787, 2.312, 8.814], [6.671, 9.572, 3.111], [1.641, 6.052, 2.356]], "N": [[3.333, 9.195, 4.117], [9.471, 8.936, 8.237], [5.008, 3.991, 2.346], [6.106, 4.574, 9.733], [3.568, 5.33, 8.039], [9.284, 2.7, 4.04], [1.066, 4.995, 3.813], [9.674, 9.549, 1.183], [6.549, 6.371, 1.957], [7.7, 3.895, 2.337], [7.542, 7.609, 6.959], [5.001, 7.216, 9.297], [6.026, 6.508, 4.575], [3.424, 2.294, 0.332], [7.53, 8.383, 9.795], [4.574, 7.871, 6.541]], "O": [[0.998, 3.939, 9.065], [5.975, 5.565, 7.233], [1.781, 0.106, 6.412], [4.529, 0.805, 5.966], [2.546, 8.3, 8.401], [1.695, 4.552, 6.423], [2.701, 9.818, 1.413], [6.976, 2.638, 5.053], [7.908, 0.648, 6.183], [1.931, 7.122, 5.505], [8.029, 8.346, 3.145], [9.777, 8.255, 5.37], [0.694, 7.519, 2.987], [0.252, 5.245, 1.327], [4.583, 9.887, 8.608], [0.585, 0.002, 3.729], [9.736, 2.446, 7.093], [2.132, 2.494, 4.738], [6.059, 9.373, 4.714], [6.06, 2.203, 7.862], [5.32, 8.982, 2.033], [3.593, 4.951, 4.903], [7.313, 1.16, 2.831], [8.681, 5.969, 3.956], [8.655, 3.634, 9.527], [4.402, 1.355, 2.719], [8.37, 1.263, 9.349], [3.187, 2.403, 7.587], [1.238, 2.099, 1.858], [3.313, 6.307, 2.451], [1.245, 1.047, 9.244], [5.85, 1.99, 0.498], [9.169, 6.178, 8.928]], "Si": [[8.707, 9.632, 9.785], [9.719, 8.88, 2.633], [8.318, 7.553, 8.513], [7.282, 6.724, 3.458], [6.148, 6.865, 6.29], [2.119, 1.312, 0.747], [9.721, 4.871, 9.708], [2.1, 4.205, 4.896], [5.131, 5.583, 8.691], [7.631, 2.596, 3.434], [3.861, 9.749, 2.559], [4.641, 2.524, 1.542], [4.176, 8.347, 8.331], [4.57, 9.152, 5.297], [6.357, 4.706, 1.508]]}}, "run_times": ["a learned potential's quench at 7 K/ps in LAMMPS, 4 melts to a run, 4 runs (399 to 402 atoms): 4,007 to 4,403 s each on 4 vCPUs (AMD EPYC).", "a learned potential's quench of 6 small cells in LAMMPS (82 atoms): 211 s on 4 vCPUs (AMD EPYC).", "r²SCAN relaxation, 6 runs (79 to 82 atoms): 27 to 57 s each on 16 vCPUs (Intel Xeon).", "r²SCAN single point, 6 runs (79 to 82 atoms): 7 to 25 s each on 16 vCPUs (Intel Xeon).", "HSE06 single point, 6 runs (79 to 82 atoms): 21 to 45 s each on 16 vCPUs (Intel Xeon)."]}